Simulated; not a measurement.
{"property": "local vibrational modes of a defect", "host": "4H-SiC", "formula": "SiC", "defect": "C on a site of Si paired with a vacancy of Si", "symbol": "C_Si–v_Si", "charge": "-2", "space_group_of_the_host": "P6_3mc", "series": ["Local modes of C on a site of Si paired with another defect, in 4H-SiC", "Local modes of C_Si–v_Si in 4H-SiC, by charge", "Local modes of C_Si–v_Si(-2) across hosts"], "method": "Every value is calculated by DFT, and not measured, in the plane-wave PAW program VASP 6.6.1, and is in the meta-GGA r²SCAN unless it's under another method's name. The cell has 96 sites, on the lattice of r²SCAN in our DFT code, with one mean-value k-point, a cutoff of 500 eV and the PAW files C_GW_new and Si. Its charge has a uniform background, and its forces no correction for that. Each run began with a rough one in PBEsol, from neutral atoms, whose mismatch in charge can set off a BRMIX warning there. The form and spin that it starts from were the lowest at this charge in HSE06, in a search of many sites, shapes and spins in our DFT code, on an earlier build, in which this charge is stable for some Fermi levels. That leaves out states whose carrier spreads into the host's bands. Such a search misses a lower form in about 4% of cases. r²SCAN relaxed that start, and moved the light atom (C#1) by ±0.02 Å along three axes. The other force constants began as the perfect supercell's in r²SCAN, with guessed springs for new bonds. Those that a local mode needs were then calculated, by further moves along it, until at least 95% of it lay along calculated moves. That analysis is by our own code. To compare methods, the screened hybrid HSE06 and the GGAs PBEsol and RPBE were each set to relax the defect in that cell, and to move it there along the highest of those modes, up to three (only the highest of a degenerate set), allowing for a small change in their shape. All keep that one lattice. Each method's own would change its values. There is no dispersion term, spin–orbit coupling, temperature or zero-point expansion of the lattice.", "lab_check": "For modes of heavier atoms, r²SCAN passed a check against 45 measured lines in semiconductors, with none in an oxide. It found no mode for one. Its harmonic values of the rest were 2.0% off on average and 9% at worst, and its changes between defects in one host were 8% off, with the right sign in 269 of the 270 that were over 3%. HSE06 was about 2% off, and PBEsol and RPBE 3 to 4% too low. Over both H and heavier atoms, 45 isotope shifts were 4.6% off. Most of the measured lines were read in abstracts, reviews and tables, and no mode in a gap of the host's bands was among them.", "known_error": "In 95 defects in oxides, nitrides and other crystals with wide gaps, a cell of about twice this size changed local modes by 0.5% on average and 2.6% at most, but for one that relaxed otherwise. A 2×2×2 k-mesh changed those of about 120 defects by 0.2% on average and 3% at most. Harder PAW files at 950 eV changed 115 defects' modes by 0.5% on average and 7% at most. Moving every atom changed three defects' by at most 0.2%. A mode near a band's edge can count as local in one cell and not in another, and one can be missed if it's weakly localised, above all in a gap, or if it lies mostly on a displaced neighbour. Under 1,000 cm⁻¹ HSE06's values, which come from its forces, are now and then rough. ", "definitions": "A local mode here lies outside the perfect crystal's phonon bands (over 1% above their top, or in a gap and 2.5% clear of them), and has at least 30% of its kinetic energy on the light atoms and their neighbours. The defect's other atoms may have modes of their own, which are given apart, and only where they were calculated and lie over 2% above the bands. The point group is that of the atoms within about 3 Å of the defect, to 0.05 Å. Modes that it makes degenerate are given as one, at their mean, since the cell's shape and its k-points can split them, and can lower the point group too. Wavenumbers are harmonic unless they're called anharmonic, and are for each element's commonest isotope. Whether a mode shows in infrared absorption or Raman scattering isn't calculated. A light atom's force constants and own wavenumbers are with every other atom held, along its three principal axes, and aren't lines of a spectrum. Its quartiles are those of the wavenumbers among which its kinetic energy along that axis is shared once all atoms move. Inside the host's bands these are rough, since they rest mostly on the perfect crystal's force constants, and are no sharp lines. A small v is a vacancy.", "notes": ["In the search another spin lay within about 0.1 eV, so its spin is undecided.", "The partly guessed force constants suggest a further mode above the host's bands, on the defect's other atoms, and higher than the local modes. It wasn't calculated, and may be false."], "structure_in_r²SCAN": {"shape": "One C lies on a 4-fold site of Si, with 4 C at 1.57 to 1.71 Å. A 4-fold site of Si is empty, 3.13 Å from the C.", "point_group": "Cs", "atoms_Å": {"C#1": "0.000 0.000 0.000", "C#2": "0.129 0.074 1.564", "C#3": "-0.034 1.569 -0.573", "C#4": "1.354 -0.828 -0.575", "C#5": "-1.407 -0.815 -0.542", "C#6": "-0.019 3.486 -3.087", "C#7": "-1.573 4.389 -0.620", "C#8": "-1.583 -2.869 1.862"}, "largest_force_left_eV/Å": 0.008}, "electrons_in_r²SCAN": {"net_spin_μB": 2, "moments_in_the_atoms'_spheres_μB": {"C#2": 0.44, "C#5": 0.05, "C#8": 0.37}, "least_gap_within_one_spin_at_the_k_point_eV": 0.43, "energies_of_other_net_spins_above_it_unrelaxed_eV": {"0 μB, with every electron paired (opposed spins weren't tried, and may lie lower)": 0.63, "4 μB": 1.78}}, "top_of_the_host's_phonon_bands_in_r²SCAN": "956 cm⁻¹, from the force constants of a perfect cell of 160 sites. Those lack the long-range field of the longest longitudinal optical waves, which may lie higher, or in a gap. Without that field a gap among the optical bands can also close, and a mode in it then isn't listed.", "local_modes": [{"r²SCAN_wavenumber_cm⁻¹": 709, "degeneracy": 1, "lies": "in the gap between the host's phonon bands, from 627 to 740 cm⁻¹", "motion": "It's mostly a motion of other atoms, with under a tenth of its kinetic energy on C#1.", "shares_of_its_kinetic_energy": {"C#3": 0.22, "C#6": 0.22, "C#7": 0.11, "C#4": 0.05, "C#1": 0.03, "C#5": 0.02}, "moves_for_a_longest_of_1": {"C#1": "0.02 -0.32 0.17", "C#2": "-0.04 0.04 -0.03", "C#3": "0.03 0.90 -0.44", "C#4": "0.16 -0.40 0.12", "C#5": "-0.19 -0.20 0.14", "C#6": "-0.20 -0.09 0.97", "C#7": "-0.55 0.29 0.30"}, "changes_of_bonds_with_those_moves": {"C#1–C#2": -0.19, "C#1–C#3": 1.36, "C#1–C#4": 0.17, "C#1–C#5": 0.13}, "isotopes_in_r²SCAN": [{"change": "¹³C in place of ¹²C at C#1", "wavenumber_cm⁻¹": 708, "shift_cm⁻¹": -0.8}], "by_method_cm⁻¹": {"r²SCAN": 709, "HSE06": 729, "PBEsol": 711, "RPBE": 711}, "methods'_range_as_%_of_their_mean": 2.9}, {"r²SCAN_wavenumber_cm⁻¹": 697, "degeneracy": 1, "lies": "in the gap between the host's phonon bands, from 627 to 740 cm⁻¹", "motion": "It's mostly a motion of other atoms, with under a tenth of its kinetic energy on C#1.", "shares_of_its_kinetic_energy": {"C#3": 0.26, "C#6": 0.24, "C#4": 0.08, "C#5": 0.04, "C#1": 0.03}, "moves_for_a_longest_of_1": {"C#1": "-0.03 -0.29 0.20", "C#2": "0.09 -0.12 -0.08", "C#3": "-0.21 0.98 0.06", "C#4": "0.39 -0.38 -0.11", "C#5": "-0.22 -0.30 -0.09", "C#6": "0.23 -0.11 -0.93", "C#7": "0.07 -0.17 0.00"}, "changes_of_bonds_with_those_moves": {"C#1–C#2": -0.26, "C#1–C#3": 1.24, "C#1–C#4": 0.49, "C#1–C#5": 0.25}, "isotopes_in_r²SCAN": [{"change": "¹³C in place of ¹²C at C#1", "wavenumber_cm⁻¹": 696, "shift_cm⁻¹": -0.9}], "by_method_cm⁻¹": {"r²SCAN": 697, "HSE06": 707, "PBEsol": 692, "RPBE": 697}, "methods'_range_as_%_of_their_mean": 2.2}, {"r²SCAN_wavenumber_cm⁻¹": 676, "degeneracy": 1, "lies": "in the gap between the host's phonon bands, from 627 to 740 cm⁻¹", "motion": "It mainly stretches C#4–C#1.", "shares_of_its_kinetic_energy": {"C#4": 0.48, "C#1": 0.14, "C#3": 0.09, "C#5": 0.04}, "moves_for_a_longest_of_1": {"C#1": "-0.28 0.45 0.08", "C#2": "-0.06 0.06 -0.03", "C#3": "-0.09 -0.40 0.13", "C#4": "0.87 -0.41 -0.27", "C#5": "-0.29 0.07 -0.03", "C#6": "-0.04 0.03 0.19", "C#7": "0.08 -0.02 -0.04"}, "changes_of_bonds_with_those_moves": {"C#1–C#2": -0.11, "C#1–C#3": -0.82, "C#1–C#4": 1.46, "C#1–C#5": 0.22}, "isotopes_in_r²SCAN": [{"change": "¹³C in place of ¹²C at C#1", "wavenumber_cm⁻¹": 673, "shift_cm⁻¹": -3.4}, {"change": "¹³C in place of ¹²C at C#4", "wavenumber_cm⁻¹": 663, "shift_cm⁻¹": -12.8}], "by_method_cm⁻¹": {"r²SCAN": 676, "HSE06": 713, "PBEsol": 695, "RPBE": 690}, "methods'_range_as_%_of_their_mean": 5.3}, {"r²SCAN_wavenumber_cm⁻¹": 643, "degeneracy": 1, "lies": "in the gap between the host's phonon bands, from 627 to 740 cm⁻¹", "shares_of_its_kinetic_energy": {"C#5": 0.22, "C#1": 0.16, "C#2": 0.1, "C#4": 0.03}, "moves_for_a_longest_of_1": {"C#1": "0.50 0.34 -0.61", "C#2": "-0.58 -0.29 -0.23", "C#3": "0.24 -0.02 -0.17", "C#4": "-0.13 0.32 -0.16", "C#5": "-0.68 -0.27 -0.68", "C#6": "0.00 -0.03 0.10", "C#8": "0.00 -0.26 -0.11"}, "changes_of_bonds_with_those_moves": {"C#1–C#2": 0.26, "C#1–C#3": -0.49, "C#1–C#4": -0.64, "C#1–C#5": 1.28}, "isotopes_in_r²SCAN": [{"change": "¹³C in place of ¹²C at C#1", "no_value": "It then mixes with other modes, or no longer counts as local."}, {"change": "¹³C in place of ¹²C at C#5", "no_value": "It then mixes with other modes, or no longer counts as local."}]}], "light_atoms_in_r²SCAN": [{"atom": "C#1", "neighbours_Å": {"C#2": 1.571, "C#3": 1.671, "C#4": 1.688, "C#5": 1.714}, "principal_axes": [{"axis": "-0.06 -0.12 0.99", "force_constant_eV/Å²": 25.4, "own_wavenumber_cm⁻¹": 759, "quartiles_cm⁻¹": [600, 810, 940]}, {"axis": "-0.42 0.91 0.08", "force_constant_eV/Å²": 20.2, "own_wavenumber_cm⁻¹": 677, "quartiles_cm⁻¹": [590, 640, 780]}, {"axis": "0.91 0.41 0.11", "force_constant_eV/Å²": 16.4, "own_wavenumber_cm⁻¹": 609, "quartiles_cm⁻¹": [500, 610, 640]}]}], "bonds_by_method_Å": {"C#1–C#2": {"r²SCAN": 1.571, "HSE06": 1.571, "PBEsol": 1.559, "RPBE": 1.568}}, "host_crystal": {"primitive_cell_Å": ["3.0779 0.0000 0.0000", "-1.5390 2.6655 0.0000", "0.0000 0.0000 10.0772"], "supercell_matrices": {"96 sites": [[4, 2, 0], [-2, 2, 0], [1, 2, 1]]}}, "run_times": ["r²SCAN relaxation, force constants and local modes, in VASP, in the small cell (95 atoms): 11,709 s on 16 vCPUs (AMD EPYC).", "HSE06 relaxation and displacements, in VASP, in the small cell (95 atoms): 2,350 s on 32 vCPUs (AMD EPYC).", "PBEsol relaxation and displacements, in VASP, in the small cell (95 atoms): 499 s on 16 vCPUs (AMD EPYC).", "RPBE relaxation and displacements, in VASP, in the small cell (95 atoms): 814 s on 16 vCPUs (AMD EPYC).", "r²SCAN single point at another spin, in VASP, in the small cell, 2 runs (95 atoms): 84 to 121 s each on 16 vCPUs (AMD EPYC, Intel Xeon)."]}